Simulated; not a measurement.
{"material": "amorphous Si₈₆La₁₄ oxynitride with 19% N", "family": "silicate, aluminate and oxynitride glasses", "design": {"Al": 0, "Mg": 0, "Sr": 0, "La": 14, "Y": 0, "Sc": 0, "Ta": 0, "Ti": 0, "nitrogen": 19}, "nominal_atomic_percent": {"Si": 31.13, "La": 5.07, "O": 51.68, "N": 12.12}, "method": "One small cell of this glass, which a learned potential quenched from the melt. r²SCAN in the DFT code relaxed the atoms without spin, in a cell whose volume the potential had set, and HSE06 was run on the result. A gap lies between a cell's highest filled and lowest empty levels at Γ, so tail and defect states count. The formation energy is from the elements' crystals and O₂ and N₂ molecules, with no correction. The quench is many orders of magnitude faster than any real melt's, and the glass has no hydrogen or pores, so a deposited film may be denser or lighter. This composition may crystallise, unmix or lose nitrogen when it is really melted.", "check_against_measurements": "None of these values has been checked against measurements.", "atoms_in_the_cell": {"La": 4, "N": 10, "O": 41, "Si": 25}, "shows_crystalline_order": false, "formation_energy_ev_per_atom": -2.595, "r2scan_gap_ev": 3.216, "hse06_gap_ev": 4.381, "relaxation": {"converged": true, "steps": 9, "energy_change_ev": -0.125, "largest_force_left_ev_per_angstrom": 0.046}, "structure_from_the_learned_potential": {"cubic_cell_side_angstrom": 10.373, "positions_angstrom": {"La": [[3.478, 7.561, 2.142], [7.691, 8.095, 6.577], [3.04, 1.221, 3.925], [7.316, 0.977, 9.238]], "N": [[9.672, 4.275, 6.68], [6.896, 7.295, 8.761], [9.289, 9.462, 4.846], [5.18, 2.348, 3.217], [3.699, 9.604, 7.18], [5.609, 2.467, 0.514], [5.866, 7.512, 2.673], [8.748, 5.039, 9.447], [6.619, 6.434, 5.157], [2.675, 4.201, 7.484]], "O": [[9.721, 7.001, 5.716], [4.269, 6.345, 8.415], [0.752, 8.967, 0.136], [9.911, 5.095, 3.936], [1.535, 8.447, 5.434], [5.044, 3.746, 8.638], [3.163, 3.96, 4.42], [5.169, 6.504, 0.421], [2.573, 9.816, 2.018], [5.103, 1.09, 5.467], [9.143, 10.055, 8.968], [0.304, 7.552, 3.297], [9.932, 1.423, 3.283], [3.902, 7.068, 4.225], [7.215, 5.004, 7.228], [0.755, 2.374, 8.027], [2.928, 2.714, 9.72], [5.582, 8.859, 5.179], [7.772, 6.778, 0.848], [8.218, 2.679, 8.236], [7.511, 1.131, 4.322], [1.978, 0.519, 5.728], [6.44, 10.048, 7.293], [2.693, 0.022, 9.768], [4.798, 1.054, 8.862], [6.672, 3.453, 5.208], [9.722, 3.223, 1.154], [6.385, 4.751, 2.019], [10.138, 5.76, 1.296], [3.887, 4.239, 1.857], [1.264, 2.98, 5.526], [1.043, 9.16, 7.862], [4.783, 4.859, 6.286], [0.979, 4.362, 9.764], [9.509, 1.548, 5.929], [4.679, 8.734, 9.585], [1.612, 2.954, 2.602], [9.534, 7.517, 9.056], [1.865, 5.599, 2.687], [0.813, 1.097, 0.977], [1.441, 5.588, 5.581]], "Si": [[1.812, 3.398, 8.751], [10.311, 8.969, 9.071], [5.171, 10.01, 6.288], [1.722, 10.169, 0.667], [8.206, 6.696, 9.639], [5.501, 7.368, 4.314], [2.285, 4.232, 5.809], [5.33, 7.222, 9.31], [4.549, 2.543, 9.632], [2.019, 9.528, 6.583], [2.672, 4.202, 2.881], [9.955, 4.563, 0.198], [6.352, 4.935, 5.838], [9.082, 0.732, 4.572], [6.185, 2.054, 4.504], [10.194, 5.432, 5.539], [0.241, 2.178, 2.02], [8.44, 4.234, 7.942], [5.387, 3.399, 1.894], [6.384, 6.35, 1.599], [0.037, 2.692, 6.581], [3.942, 10.001, 8.842], [0.049, 8.26, 4.783], [0.255, 6.013, 2.792], [4.226, 4.846, 7.786]]}}, "structure_relaxed_by_dft": {"cubic_cell_side_angstrom": 10.373, "positions_angstrom": {"La": [[3.494, 7.493, 2.076], [7.666, 8.078, 6.565], [3.123, 1.158, 3.863], [7.334, 0.97, 9.238]], "N": [[9.657, 4.288, 6.697], [6.918, 7.343, 8.783], [9.307, 9.47, 4.826], [5.235, 2.371, 3.237], [3.703, 9.608, 7.173], [5.585, 2.479, 0.529], [5.819, 7.496, 2.658], [8.74, 5.062, 9.453], [6.555, 6.439, 5.142], [2.661, 4.198, 7.481]], "O": [[9.703, 6.995, 5.708], [4.314, 6.329, 8.389], [0.789, 8.943, 0.147], [9.871, 5.084, 3.941], [1.517, 8.436, 5.449], [5.032, 3.723, 8.629], [3.138, 3.958, 4.426], [5.209, 6.484, 0.403], [2.619, 9.797, 2.01], [5.11, 1.104, 5.478], [9.185, 10.104, 9.07], [0.281, 7.533, 3.292], [9.913, 1.442, 3.278], [3.847, 7.211, 4.222], [7.212, 5.07, 7.232], [0.741, 2.362, 8.022], [2.916, 2.699, 9.702], [5.604, 8.891, 5.17], [7.804, 6.816, 0.873], [8.197, 2.713, 8.242], [7.516, 1.119, 4.334], [2.036, 0.5, 5.666], [6.445, 10.042, 7.302], [2.701, 0.012, 9.772], [4.81, 1.035, 8.877], [6.723, 3.455, 5.252], [9.702, 3.179, 1.125], [6.402, 4.757, 2.006], [10.131, 5.723, 1.304], [3.882, 4.246, 1.895], [1.219, 2.991, 5.534], [1.024, 9.223, 7.847], [4.781, 4.831, 6.267], [0.964, 4.336, 9.762], [9.499, 1.54, 5.945], [4.665, 8.713, 9.576], [1.62, 2.922, 2.586], [9.552, 7.544, 9.048], [1.842, 5.579, 2.691], [0.821, 1.062, 0.992], [1.43, 5.588, 5.568]], "Si": [[1.798, 3.378, 8.741], [10.33, 8.994, 9.091], [5.186, 10.025, 6.293], [1.75, 10.146, 0.685], [8.22, 6.735, 9.657], [5.46, 7.404, 4.304], [2.254, 4.22, 5.806], [5.347, 7.216, 9.308], [4.546, 2.526, 9.637], [2.026, 9.534, 6.562], [2.641, 4.187, 2.888], [9.939, 4.54, 0.194], [6.352, 4.942, 5.836], [9.087, 0.733, 4.575], [6.214, 2.071, 4.536], [10.183, 5.433, 5.54], [0.238, 2.162, 2.015], [8.419, 4.265, 7.944], [5.395, 3.417, 1.907], [6.407, 6.357, 1.594], [0.006, 2.696, 6.589], [3.948, 9.991, 8.839], [0.044, 8.255, 4.778], [0.236, 5.992, 2.809], [4.231, 4.828, 7.772]]}}, "run_times": ["a learned potential's quench at 7 K/ps in LAMMPS, 4 melts to a run, 4 runs (398 to 400 atoms): 2,864 to 4,769 s each on 4 vCPUs (AMD EPYC, Intel Xeon).", "a learned potential's quench of 6 small cells in LAMMPS (80 atoms): 173 s on 4 vCPUs (Intel Xeon).", "r²SCAN relaxation, 6 runs (80 to 83 atoms): 27 to 111 s each on 16 vCPUs (AMD EPYC, Intel Xeon).", "r²SCAN single point, 6 runs (80 to 83 atoms): 6 to 15 s each on 16 vCPUs (AMD EPYC, Intel Xeon).", "HSE06 single point, 6 runs (80 to 83 atoms): 11 to 17 s each on 16 vCPUs (AMD EPYC)."]}